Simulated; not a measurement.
{"reaction": "WOF4 + SiH4 → W(SiH3)(OH)F4", "what": "Addition in the gas: the H–SiH3 bond of SiH4 adds across W=O, with SiH3 going to W.", "about": "One reaction of two uncharged molecules in the gas. The first is a precursor for atomic layer or chemical vapour deposition, a fragment of one or the product of its earlier exchanges, and the other a co-reactant, etchant, by-product or radical that it may meet. Such reactions run where doses overlap, and are only analogues of those on a surface. The reaction was listed by rule, so the same pair may react faster in another way, and its molecules may never have been made. Each is taken as a monomer, though some, such as BH3 and many of Al's, dimerise. Formulas show which atoms are joined, and no multiple bonds.", "method": {"program": "PySCF 2.15.1, in Gaussian basis sets with density fitting. Elements beyond Kr have scalar-relativistic core potentials, and lighter ones no relativity.", "search": "The learned potential OrbMol-v2 searched each molecule's shapes, conformers and spins. It sought the path from random guesses with the bonds half made, and by drawing the free molecules together, and followed each saddle down on both sides. Isomers of one complex are taken to interconvert freely.", "structures": "The lowest few forms of each molecule and the lowest path's saddles were relaxed in ωB97X-D3(BJ), in def2-TZVP with def2-SVP on C and H. So were that path's intermediates, and the reactants' complex and the deepest one where the potential binds them by over 34 kJ/mol, in one whole spin. That functional also gave the harmonic vibrations (by finite differences), the dipoles, the Mayer bond orders and the Hirshfeld charges, whose free atoms are spherical, spin-restricted Hartree–Fock ones.", "energies": "Single points on those structures in def2-TZVPD, with no counterpoise correction. ωB97M-V is the main method, and each molecule has the spin that is lowest in it. Open shells are unrestricted, and so is a singlet saddle, pair's complex or molecule with a partly filled d shell, where ωB97X-D3(BJ) finds that lower. Those states were tested for stability only in that functional, from which the others start. The d⁰ molecules of Cr, Ru and Os were tested too, unless a doubt says otherwise, but are taken as open shells only where all four functionals prefer that by 8 kJ/mol or more, since exact exchange favours it. Other singlet molecules are restricted and untested. r²SCAN has no exact exchange, and usually puts barriers too low. Spin–orbit coupling is left out, but for the levels of free O, OH and halogen atoms, which are from separate first-order PBE0 runs in our DFT code.", "CCSD(T)": "On restricted Hartree–Fock orbitals with a frozen core, in def2-TZVPP, plus MP2's change on going to def2-QZVPP. It isn't extrapolated to a complete basis. Transition metals' outer s and p shells, and the d shells of Ga to Br and In to I, are correlated in these valence bases with no counterpoise correction, which overbinds their saddles and complexes (by up to 26 kJ/mol, or 39%, in a few tests in MP2).", "thermal_terms": "Ideal gases at 1 bar, of rigid rotors with unscaled harmonic vibrations, each in one conformer. The entropy of modes under about 100 cm⁻¹ is damped by Grimme's formula. All the methods share these terms.", "rates": "Transition-state theory from the free reactants over each saddle, with Eckart's tunnelling. That is in series with their meeting, as hard spheres 5 Å across, and with the products' parting, by detailed balance with such a meeting (or for a single product, with its falling apart at kT/h). They're forward rates, in the limit of high pressure, with any complex in a steady state. An error of 10 kJ/mol changes one eightfold at 300 °C. The shared entropies' error can be tenfold too, and isn't in the spread."}, "known_errors": ["Against measurements on small molecules, ωB97M-V missed three of our five marks. Its reaction enthalpies are off by 7 kJ/mol on average (8%) in 27 cases with no transition metal, which passed, and by 20 (24%) in 14 with one, which missed. Its 16 rates of abstraction are off threefold on average, which passed. Its 12 other rates are off twentyfold, and their changes between like cases by 106%, which missed. The worst are its only two of transition metals: Ti(NMe2)4 with NH3 is ten million times too slow, for no known reason, and Fe(CO)4 with H2, which changes spin, 20,000 times too fast. Its 20 activation energies are off by 7 kJ/mol (42%), which missed. In that order CCSD(T), which lacks that Ti case, is off by 6%, 16%, elevenfold, eightfold and 21%. Four more cases have no calculated rate. Nearly all the rates are of silanes and germanes, and none is of Mo, W, Ru, Rh or Ir, nor of an exchange between centres, a silylation, an addition to an oxo or a transfer of O.", "In 47 random cases with a rate, most of them small, a separate search from other random starts gave one over ten times higher in 1 (2%), by 300,000 times, and over ten times lower in 2.", "DFT refines only the potential's lowest saddle for a stage, unless that fails. "], "molecules": {"WOF4": {"spin": "singlet", "charges_e": ["W +1.01"], "dipole_D": 0.39, "symmetry_number": 4}, "SiH4": {"spin": "singlet", "reacting_bonds": ["H–Si 1.48 Å, order 0.96"], "dipole_D": 0.0, "symmetry_number": 12}, "W(SiH3)(OH)F4": {"search": "This form is from a further search, which made its ligands change places. It's 10 kJ/mol under the first search's in ωB97M-V, from which the path was sought.", "spin": "singlet", "reacting_bonds": ["W–Si 2.55 Å, order 0.95", "H–O 0.97 Å, order 0.92"], "charges_e": ["W +0.78"], "dipole_D": 0.93, "symmetry_number": 1}}, "the_parted_bond_in_the_product": "H–Si 4.31 Å, order 0.02", "reaction_enthalpy_at_298_K_kJ_mol": {"ωB97M-V": 99.2, "PW6B95-D3(BJ)": 96.4, "PBE0-D3(BJ)": 94.1, "r²SCAN-D4": 103.9, "CCSD(T)": 119.0, "range": "24.9 kJ/mol, 24% of their mean size", "signs": "agree"}, "of_which_zero_point_kJ_mol": 12.9, "reaction_entropy_at_298_K_J_mol_K": -129.3, "ωB97M-V_reaction_free_energy_at_1_bar_kJ_mol": {"100 °C": 147.7, "200 °C": 160.8, "300 °C": 173.6, "400 °C": 186.3}, "paths": [{"whole_spin": "singlet", "tries": 192, "path": "The lowest found. A lower one may exist.", "stages": [{"saddle_between": "the reactants' complex and the product, by descents in DFT", "imaginary_mode_cm-1": "1415i", "enthalpy_over_the_free_reactants_at_298_K_kJ_mol": {"ωB97M-V": 209.7, "PW6B95-D3(BJ)": 202.9, "PBE0-D3(BJ)": 191.1, "r²SCAN-D4": 190.3, "CCSD(T)": 215.8, "range": "25.5 kJ/mol, 13% of their mean size", "signs": "agree"}, "of_which_zero_point_kJ_mol": -0.5, "entropy_at_298_K_J_mol_K": -135.3, "parting": ["H–Si 1.92 Å, order 0.31"], "forming": ["W–Si 2.74 Å, order 0.66", "H–O 1.23 Å, order 0.42"], "other_bonds_between_the_two": ["W–H 1.91 Å, order 0.21"], "charge_on_the_first_reactants_atoms_e": -0.16, "structure_Å": "W 0.00 0.00 0.00; F 0.83 0.12 1.65; F -0.88 0.09 -1.62; F 1.59 -0.47 -0.82; F 0.46 1.83 -0.26; O -1.04 -1.33 0.56; Si -2.00 1.57 1.03; H -3.21 0.99 1.68; H -1.67 -0.31 0.87; H -1.23 2.35 2.02; H -2.38 2.33 -0.17"}]}], "rates": {"°C": [100, 200, 300, 400], "log10_rate_constant_cm3_per_molecule_and_s": {"ωB97M-V": [-42.1, -36.0, -32.0, -29.0], "PW6B95-D3(BJ)": [-41.2, -35.3, -31.4, -28.5], "PBE0-D3(BJ)": [-39.5, -34.0, -30.3, -27.6], "r²SCAN-D4": [-39.4, -33.9, -30.2, -27.5], "CCSD(T)": [-43.0, -36.7, -32.5, -29.5], "range": [3.6, 2.8, 2.3, 2.0]}, "ωB97M-V_log10_chance_per_collision": [-32.7, -26.7, -22.7, -19.8], "ωB97M-V_limited_at_300_°C_by": "a saddle", "ωB97M-V_tunnelling_factor_at_the_highest_saddle": [5.2, 2.5, 1.8, 1.5]}, "doubts": ["A single product has to lose its energy in collisions, so at a reactor's low pressure the rate can be far lower, or the product may fall apart in another way."], "run_times": ["search over shapes, conformers and spins, with the learned potential OrbMol-v2, 3 runs (5 to 11 atoms): 13 to 31 s each on 4 vCPUs (AMD EPYC, Intel Xeon).", "ωB97X-D3(BJ) relaxations and vibrations, and single points in four functionals, in PySCF, 3 runs (6 to 11 atoms): 185 to 1,770 s each on 8 vCPUs (AMD EPYC).", "ωB97X-D3(BJ) relaxations and vibrations, and single points in four functionals, in PySCF (5 atoms): 24 s on 4 vCPUs (AMD EPYC).", "search for a reaction's path, with the learned potential OrbMol-v2, 2 runs (11 atoms): 314 to 418 s each on 16 vCPUs (AMD EPYC).", "ωB97X-D3(BJ) saddle search and vibrations, and single points in four functionals, in PySCF (11 atoms): 1,434 s on 8 vCPUs (Intel Xeon).", "CCSD(T) in a triple-zeta basis, and MP2 in that and a quadruple-zeta one, in PySCF, 2 runs (11 atoms): 1,891 to 2,436 s each on 16 vCPUs (AMD EPYC, Intel Xeon).", "CCSD(T) in a triple-zeta basis, and MP2 in that and a quadruple-zeta one, in PySCF (6 atoms): 486 s on 8 vCPUs (AMD EPYC).", "CCSD(T) in a triple-zeta basis, and MP2 in that and a quadruple-zeta one, in PySCF (5 atoms): 38 s on 4 vCPUs (AMD EPYC).", "search for forms with the ligands in other places, with the learned potential OrbMol-v2 (11 atoms): 51 s on 4 vCPUs (AMD EPYC)."]}